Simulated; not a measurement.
{"formula": "La3CF5", "space_group": "C2/c", "property": "elastic stiffness", "method": {"name": "r²SCAN, from the stresses under strains of about 1% with the atoms relaxed, at 0 K", "program": "dft", "known_error": "In our tests of r²SCAN on semiconductors and insulators without moments, the bulk modulus was typically 6% from the measured one (167 crystals), and the shear modulus 4%, mostly too high (57)."}, "notes": ["The constants are the independent ones, in Voigt's notation, with x along a and y in the plane of a and b.", "The first three moduli are a polycrystal's, as Hill's means of Reuss's and Voigt's bounds, and they give the sound speeds and the Debye temperature. The hydrostatic bulk modulus is a single crystal's, in the limit of zero pressure. The minimum conductivity is Cahill's estimate of what vibrations alone would carry in the same solid fully disordered, at high temperature, and isn't the crystal's.", "An elastically stable crystal can still have unstable vibrations.", "The remaining notes are on the crystal's structure and ground state.", "The gap of a halide in r²SCAN is typically 25 to 35% too narrow, by our tests."], "structure": {"cell": {"a": 11.84, "b": 8.364, "c": 13.842, "beta": 115.41}, "sites": [["La", "8f", 0.0735, 0.1123, 0.4269], ["La", "8f", 0.0742, 0.3593, 0.9186], ["La", "8f", 0.2325, 0.1246, 0.7334], ["C", "8f", 0.0411, 0.1339, 0.5867], ["F", "8f", 0.0455, 0.3908, 0.0902], ["F", "8f", 0.1299, 0.3847, 0.7617], ["F", "8f", 0.1348, 0.1366, 0.2553], ["F", "8f", 0.2045, 0.3795, 0.4203], ["F", "8f", 0.2205, 0.1326, 0.915]], "relaxed_in": "r²SCAN", "starting_structure": "a guess, made by putting other elements into another crystal's structure, and relaxing or resizing it with learned potentials"}, "values": {"bulk_modulus_GPa": 86.2, "shear_modulus_GPa": 38.7, "young_modulus_GPa": 101, "poisson_ratio": 0.3, "elastically_stable": true, "elastic_constants_GPa": {"C11": 142, "C12": 56.2, "C13": 56.8, "C22": 135, "C23": 67.6, "C33": 138, "C44": 45.4, "C55": 35.3, "C66": 35.9, "C15": 0.2, "C25": 2.1, "C35": 0.1, "C46": 1.0}, "density_g_per_cm3": 5.62, "hydrostatic_bulk_modulus_GPa": 86.2, "bulk_modulus_bounds_GPa": [86.2, 86.2], "shear_modulus_bounds_GPa": [38.4, 38.9], "universal_anisotropy_index": 0.07, "bulk_over_shear_modulus": 2.23, "young_moduli_along_x_y_z_GPa": [111, 95.0, 96.8], "linear_compressibilities_along_x_y_z_per_TPa": [4.03, 3.88, 3.7], "longitudinal_sound_speed_km_per_s": 4.95, "transverse_sound_speed_km_per_s": 2.62, "mean_sound_speed_km_per_s": 2.93, "debye_temperature_K": 338, "minimum_lattice_thermal_conductivity_W_per_m_K": 0.85}, "ground_state": {"method": "r²SCAN", "program": "dft", "energy_above_hull_meV_per_atom": 0, "magnetic_order": "none"}, "run_times": {"this_property": ["r²SCAN relaxation in a fixed cell for the elastic constants, 9 runs (36 atoms, 48 k-points): from 20 s (4 steps) to 2.0 min (6 steps) on 16 vCPUs, summing to 10 min."]}}